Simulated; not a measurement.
{"formula": "Rb3PaS8", "space_group": "I-42m", "property": "Bader charges", "method": {"name": "r²SCAN+rVV10, with Bader's analysis of the density", "program": "our DFT code", "known_error": "In our tests on over 100 crystals, our DFT code's and VASP's mean charges of an element differed by 0.01 e in the median, and by about 0.3 e at most, in perchlorates, where our DFT code's match a calculation with all the electrons."}, "notes": ["A Bader charge is not an oxidation state: in a salt it's usually smaller, and in an alloy it also counts how the atoms share the space.", "Our own script averages the atoms' charges, and gives any maximum of the density on a bond between two like atoms of a non-metal or metalloid to those atoms.", "The values leave out spin–orbit coupling.", "The remaining notes are on the crystal's structure and ground state.", "Few compounds of Pa have been made, so a missing competing phase is likelier than usual.", "The gap in r²SCAN+rVV10 is typically 20 to 30% too narrow, by our tests.", "With spin–orbit coupling a gap in r²SCAN+rVV10 is usually too narrow, so it needn't be nearer the real one than the gap without."], "structure": {"cell": {"a": 8.537, "c": 9.566}, "sites": [["Rb", "2a", 0, 0, 0], ["Rb", "4d", 0, 0.5, 0.25], ["Pa", "2b", 0, 0, 0.5], ["S", "8i", 0.1432, 0.1432, 0.2851], ["S", "8i", 0.2244, 0.2244, 0.4782]], "relaxed_in": "r²SCAN+rVV10", "starting_structure": "a guess, made by putting other elements into another crystal's structure, and relaxing or resizing it with learned potentials"}, "values": {"mean_charges_e": {"Rb": 0.84, "Pa": 2.29, "S": -0.6}, "mean_basin_volumes_Å3": {"Rb": 28.0, "Pa": 18.3, "S": 30.8}}, "ground_state": {"method": "r²SCAN+rVV10", "program": "our DFT code", "energy_above_hull_meV_per_atom": 0, "magnetic_order": "none"}, "run_times": {"this_property": ["Our DFT code, r²SCAN+rVV10 single point with Bader charges (12 atoms, 5×5×5 k-mesh): 36 s on 4 vCPUs (Intel Xeon)."]}}